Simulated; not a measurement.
{"property": "local vibrational modes of a defect", "host": "zircon, ZrSiO₄", "formula": "ZrSiO4", "defect": "Al on a site of Si paired with an interstitial H", "symbol": "Al_Si–H_i", "charge": "0", "space_group_of_the_host": "I4_1/amd", "series": ["Local modes of an interstitial H paired with another defect, in zircon, ZrSiO₄", "Local modes of Al_Si–H_i in zircon, ZrSiO₄, by charge", "Local modes of Al_Si–H_i(0) across hosts"], "method": "Every value is calculated by DFT, and not measured, in the plane-wave PAW program VASP 6.6.1, and is in the meta-GGA r²SCAN unless it's under another method's name. The cell has 96 sites, on the lattice of r²SCAN in our DFT code, with one mean-value k-point, a cutoff of 500 eV and the PAW files Al, H_GW, O_GW_new, Si and Zr_sv_GW. Each run began with a rough one in PBEsol. The form and spin that it starts from were the lowest at this charge in HSE06, in a search of many sites, shapes and spins in our DFT code, on an earlier build, in which this charge is stable for some Fermi levels. That leaves out states whose carrier spreads into the host's bands. Such a search misses a lower form in about 4% of cases. r²SCAN relaxed that start, and moved the light atom (H#1) by ±0.02 Å along three axes. The other force constants began as the perfect supercell's in r²SCAN, with guessed springs for new bonds. Those that a local mode needs were then calculated, by further moves along it, until at least 95% of it lay along calculated moves. That analysis is by our own code. To compare methods, the screened hybrid HSE06 and the GGAs PBEsol and RPBE were each set to relax the defect in that cell, and to move it there along the highest of those modes, up to three (only the highest of a degenerate set), allowing for a small change in their shape. All keep that one lattice. Each method's own would change its values. A stretch's anharmonic levels solve Schrödinger's equation on r²SCAN's curve along that mode alone. That leaves out its coupling to bends, rotation and the neighbours' own motion, which matters most for H between two atoms or in a strong hydrogen bond. There is no dispersion term, spin–orbit coupling, temperature or zero-point expansion of the lattice.", "lab_check": "For modes of H, r²SCAN passed a check against 43 measured lines, mostly stretches, in Si, Ge, III–V and II–VI compounds and oxides. Taking the anharmonic fundamental where one is given, it was 3.3% off on average and 12% at worst, and its changes between defects in one host were 15% off, with the right sign in all 61 that were over 3%. Ten of those stretches have only a harmonic value, which was 5% too high on average. With the same anharmonic shifts, HSE06 was about 4% off (mostly too high), PBEsol 6% (mostly too low) and RPBE 3%. Over both H and heavier atoms, 45 isotope shifts were 4.6% off. Most of the measured lines were read in abstracts, reviews and tables, and no mode in a gap of the host's bands was among them.", "known_error": "In 95 defects in oxides, nitrides and other crystals with wide gaps, a cell of about twice this size changed local modes by 0.5% on average and 2.6% at most, but for one that relaxed otherwise. A 2×2×2 k-mesh changed those of about 120 defects by 0.2% on average and 3% at most. Harder PAW files at 950 eV changed 115 defects' modes by 0.5% on average and 7% at most. Moving every atom changed three defects' by at most 0.2%. A mode near a band's edge can count as local in one cell and not in another, and one can be missed if it's weakly localised, above all in a gap, or if it lies mostly on a displaced neighbour. Under 1,000 cm⁻¹ HSE06's values, which come from its forces, are now and then rough. ", "definitions": "A local mode here lies outside the perfect crystal's phonon bands (over 1% above their top, or in a gap and 2.5% clear of them), and has at least 30% of its kinetic energy on the light atoms and their neighbours. The defect's other atoms may have modes of their own, which are given apart, and only where they were calculated and lie over 2% above the bands. The point group is that of the atoms within about 3 Å of the defect, to 0.05 Å. Modes that it makes degenerate are given as one, at their mean, since the cell's shape and its k-points can split them, and can lower the point group too. Wavenumbers are harmonic unless they're called anharmonic, and are for each element's commonest isotope. Whether a mode shows in infrared absorption or Raman scattering isn't calculated. A light atom's force constants and own wavenumbers are with every other atom held, along its three principal axes, and aren't lines of a spectrum. Its quartiles are those of the wavenumbers among which its kinetic energy along that axis is shared once all atoms move. Inside the host's bands these are rough, since they rest mostly on the perfect crystal's force constants, and are no sharp lines. A small v is a vacancy.", "structure_in_r²SCAN": {"shape": "One H lies between the sites, with 1 O at 0.99 Å. One Al lies on a 4-fold site of Si, with 4 O at 1.70 to 1.80 Å and 1 H at 2.21 Å. Those two atoms are 2.21 Å apart.", "point_group": "C1", "atoms_Å": {"H#1": "0.000 0.000 0.000", "O#2": "-0.977 0.091 -0.090", "Zr#3": "-1.311 -2.057 -0.561", "Al#4": "-1.296 1.480 1.005", "O#5": "1.884 0.143 0.494"}, "largest_force_left_eV/Å": 0.003}, "electrons_in_r²SCAN": {"net_spin_μB": 0, "least_gap_within_one_spin_at_the_k_point_eV": 5.22, "energies_of_other_net_spins_above_it_unrelaxed_eV": {"2 μB": 5.25}}, "top_of_the_host's_phonon_bands_in_r²SCAN": "1104 cm⁻¹, from the force constants of a perfect cell of 180 sites. Those lack the long-range field of the longest longitudinal optical waves, which may lie higher, or in a gap. Without that field a gap among the optical bands can also close, and a mode in it then isn't listed.", "local_modes": [{"r²SCAN_wavenumber_cm⁻¹": 3378, "degeneracy": 1, "lies": "206% above the host's phonon bands", "motion": "It mainly stretches O#2–H#1.", "shares_of_its_kinetic_energy": {"H#1": 0.94, "O#2": 0.06}, "moves_for_a_longest_of_1": {"H#1": "0.99 -0.10 0.07", "O#2": "-0.06 0.01 0.00"}, "changes_of_bonds_with_those_moves": {"H#1–O#2": 1.06, "H#1–Zr#3": 0.45}, "direction_of_H#1's_move": "86° from the c axis", "isotopes_in_r²SCAN": [{"change": "D in place of H at H#1", "wavenumber_cm⁻¹": 2458, "shift_cm⁻¹": -919.7, "ratio_of_H's_to_D's": 1.374}, {"change": "¹⁸O in place of ¹⁶O at O#2", "wavenumber_cm⁻¹": 3367, "shift_cm⁻¹": -10.8}], "anharmonic_in_r²SCAN": {"fundamental_cm⁻¹": "not given, as the stretch pulls on the neighbours too hard for one coordinate to describe it, which makes its harmonic value rough too", "change_in_O#2–H#1_in_Å_and_energy_in_eV": ["-0.261 2.866", "-0.131 0.479", "0.000 0.000", "0.131 0.244", "0.261 0.708", "0.392 1.155", "0.522 1.486"]}, "by_method_cm⁻¹": {"r²SCAN": 3378, "HSE06": 3459, "PBEsol": 3110, "RPBE": 3257}, "methods'_range_as_%_of_their_mean": 10.6}, {"r²SCAN_wavenumber_cm⁻¹": 1156, "degeneracy": 1, "lies": "5% above the host's phonon bands, but so near them that the longest longitudinal optical waves, which the cell lacks, may reach it", "motion": "H#1 moves across its bond to O#2: a bend, or wag.", "shares_of_its_kinetic_energy": {"H#1": 0.89, "O#2": 0.04}, "moves_for_a_longest_of_1": {"H#1": "0.07 0.96 0.27", "O#2": "-0.01 -0.05 -0.02"}, "changes_of_bonds_with_those_moves": {"H#1–Zr#3": 0.89}, "direction_of_H#1's_move": "74° from the c axis", "isotopes_in_r²SCAN": [{"change": "D in place of H at H#1", "no_value": "It then mixes with other modes, or no longer counts as local."}, {"change": "¹⁸O in place of ¹⁶O at O#2", "wavenumber_cm⁻¹": 1154, "shift_cm⁻¹": -2.5}], "by_method_cm⁻¹": {"r²SCAN": 1156, "HSE06": 1159, "PBEsol": 1128, "RPBE": 1129}, "methods'_range_as_%_of_their_mean": 2.7}, {"r²SCAN_wavenumber_cm⁻¹": 776, "degeneracy": 1, "lies": "in the gap between the host's phonon bands, from 676 to 869 cm⁻¹", "motion": "H#1 moves across its bond to O#2: a bend, or wag.", "shares_of_its_kinetic_energy": {"H#1": 0.74, "O#2": 0.12}, "moves_for_a_longest_of_1": {"H#1": "0.12 0.31 -0.94", "O#2": "0.01 0.02 0.10"}, "changes_of_bonds_with_those_moves": {"H#1–Zr#3": 0.11}, "direction_of_H#1's_move": "20° from the c axis", "isotopes_in_r²SCAN": [{"change": "D in place of H at H#1", "no_value": "It then mixes with other modes, or no longer counts as local."}, {"change": "¹⁸O in place of ¹⁶O at O#2", "wavenumber_cm⁻¹": 772, "shift_cm⁻¹": -4.8}], "by_method_cm⁻¹": {"r²SCAN": 776, "HSE06": 784, "PBEsol": 788, "RPBE": 784}, "methods'_range_as_%_of_their_mean": 1.4}, {"r²SCAN_wavenumber_cm⁻¹": 710, "degeneracy": 1, "lies": "in the gap between the host's phonon bands, from 676 to 869 cm⁻¹, but so near them that the longest longitudinal optical waves, which the cell lacks, may reach it", "motion": "It's mostly a motion of other atoms, with under a tenth of its kinetic energy on H#1.", "shares_of_its_kinetic_energy": {"O#2": 0.57, "Al#4": 0.22, "H#1": 0.06}, "moves_for_a_longest_of_1": {"H#1": "-0.19 0.29 0.94", "O#2": "-0.13 0.68 0.32", "Al#4": "0.04 -0.33 -0.15"}, "changes_of_bonds_with_those_moves": {"H#1–Zr#3": 0.37}, "isotopes_in_r²SCAN": [{"change": "D in place of H at H#1", "wavenumber_cm⁻¹": 702, "shift_cm⁻¹": -8.7, "ratio_of_H's_to_D's": 1.012}, {"change": "¹⁸O in place of ¹⁶O at O#2", "no_value": "It then mixes with other modes, or no longer counts as local."}]}], "light_atoms_in_r²SCAN": [{"atom": "H#1", "neighbours_Å": {"O#2": 0.985, "Zr#3": 2.503}, "angle_between_them_°": 62, "nearest_N_O_or_F_that_it_faces": "O#5, at 1.95 Å from it and 2.92 Å from O#2, with an angle of 167° at the H", "principal_axes": [{"axis": "-0.99 0.10 -0.07", "force_constant_eV/Å²": 39.9, "own_wavenumber_cm⁻¹": 3280, "quartiles_cm⁻¹": [3380, 3380, 3380]}, {"axis": "0.08 0.96 0.26", "force_constant_eV/Å²": 4.68, "own_wavenumber_cm⁻¹": 1124, "quartiles_cm⁻¹": [1160, 1160, 1160]}, {"axis": "-0.09 -0.25 0.96", "force_constant_eV/Å²": 2.0, "own_wavenumber_cm⁻¹": 735, "quartiles_cm⁻¹": [780, 780, 780]}], "harmonic_zero_point_energy_saved_by_D_meV": 91}], "bonds_by_method_Å": {"H#1–O#2": {"r²SCAN": 0.985, "HSE06": 0.981, "PBEsol": 1.007, "RPBE": 0.993}, "H#1···O#5": {"r²SCAN": 1.953, "HSE06": 1.967, "PBEsol": 1.864, "RPBE": 1.9}}, "host_crystal": {"primitive_cell_Å": ["3.3114 3.3114 2.9940", "-3.3114 -3.3114 2.9940", "3.3114 -3.3114 -2.9940"], "supercell_matrices": {"96 sites": [[2, 0, 0], [0, 2, 0], [0, 0, 2]]}}, "run_times": ["r²SCAN relaxation, force constants and local modes, in VASP, in the small cell (97 atoms): 4,532 s on 16 vCPUs (AMD EPYC).", "HSE06 relaxation and displacements, in VASP, in the small cell (97 atoms): 4,057 s on 32 vCPUs (AMD EPYC).", "PBEsol relaxation and displacements, in VASP, in the small cell (97 atoms): 701 s on 16 vCPUs (AMD EPYC).", "RPBE relaxation and displacements, in VASP, in the small cell (97 atoms): 774 s on 16 vCPUs (Intel Xeon).", "r²SCAN single point at another spin, in VASP, in the small cell (97 atoms): 617 s on 16 vCPUs (AMD EPYC)."]}